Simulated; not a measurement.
{"reaction": "NbBr5 + SiH2 → Nb(SiH2Br)Br4", "what": "Insertion in the gas: SiH2 inserts into the Nb–Br bond.", "about": "One reaction of two uncharged molecules in the gas. The first is a precursor for atomic layer or chemical vapour deposition, a fragment of one or the product of its earlier exchanges, and the other a co-reactant, etchant, by-product or radical that it may meet. Such reactions run where doses overlap, and are only analogues of those on a surface. The reaction was listed by rule, so the same pair may react faster in another way, and its molecules may never have been made. Each is taken as a monomer, though some, such as BH3 and many of Al's, dimerise. Formulas show which atoms are joined, and no multiple bonds.", "method": {"program": "PySCF 2.15.1, in Gaussian basis sets with density fitting. Elements beyond Kr have scalar-relativistic core potentials, and lighter ones no relativity.", "search": "The learned potential OrbMol-v2 searched each molecule's shapes, conformers and spins. It sought the path from random guesses with the bonds half made, and by drawing the free molecules together, and followed each saddle down on both sides. Isomers of one complex are taken to interconvert freely.", "structures": "The lowest few forms of each molecule and the lowest path's saddles were relaxed in ωB97X-D3(BJ), in def2-TZVP with def2-SVP on C and H. So were that path's intermediates, and the reactants' complex and the deepest one where the potential binds them by over 34 kJ/mol, in one whole spin. That functional also gave the harmonic vibrations (by finite differences), the dipoles, the Mayer bond orders and the Hirshfeld charges, whose free atoms are spherical, spin-restricted Hartree–Fock ones.", "energies": "Single points on those structures in def2-TZVPD, with no counterpoise correction. ωB97M-V is the main method, and each molecule has the spin that is lowest in it. Open shells are unrestricted, and so is a singlet saddle, pair's complex or molecule with a partly filled d shell, where ωB97X-D3(BJ) finds that lower. Those states were tested for stability only in that functional, from which the others start. The d⁰ molecules of Cr, Ru and Os were tested too, unless a doubt says otherwise, but are taken as open shells only where all four functionals prefer that by 8 kJ/mol or more, since exact exchange favours it. Other singlet molecules are restricted and untested. r²SCAN has no exact exchange, and usually puts barriers too low. Spin–orbit coupling is left out, but for the levels of free O, OH and halogen atoms, which are from separate first-order PBE0 runs in our DFT code.", "CCSD(T)": "On restricted Hartree–Fock orbitals with a frozen core, in def2-TZVPP, plus MP2's change on going to def2-QZVPP. It isn't extrapolated to a complete basis. Transition metals' outer s and p shells, and the d shells of Ga to Br and In to I, are correlated in these valence bases with no counterpoise correction, which overbinds their saddles and complexes (by up to 26 kJ/mol, or 39%, in a few tests in MP2).", "thermal_terms": "Ideal gases at 1 bar, of rigid rotors with unscaled harmonic vibrations, each in one conformer. The entropy of modes under about 100 cm⁻¹ is damped by Grimme's formula. All the methods share these terms.", "rates": "Transition-state theory from the free reactants over each saddle, with Eckart's tunnelling. That is in series with their meeting, as hard spheres 5 Å across, and with the products' parting, by detailed balance with such a meeting (or for a single product, with its falling apart at kT/h). They're forward rates, in the limit of high pressure, with any complex in a steady state. An error of 10 kJ/mol changes one eightfold at 300 °C. The shared entropies' error can be tenfold too, and isn't in the spread."}, "known_errors": ["Against measurements on small molecules, ωB97M-V missed three of our five marks. Its reaction enthalpies are off by 7 kJ/mol on average (8%) in 27 cases with no transition metal, which passed, and by 20 (24%) in 14 with one, which missed. Its 16 rates of abstraction are off threefold on average, which passed. Its 12 other rates are off twentyfold, and their changes between like cases by 106%, which missed. The worst are its only two of transition metals: Ti(NMe2)4 with NH3 is ten million times too slow, for no known reason, and Fe(CO)4 with H2, which changes spin, 20,000 times too fast. Its 20 activation energies are off by 7 kJ/mol (42%), which missed. In that order CCSD(T), which lacks that Ti case, is off by 6%, 16%, elevenfold, eightfold and 21%. Four more cases have no calculated rate. Nearly all the rates are of silanes and germanes, and none is of Mo, W, Ru, Rh or Ir, nor of an exchange between centres, a silylation, an addition to an oxo or a transfer of O.", "In 47 random cases with a rate, most of them small, a separate search from other random starts gave one over ten times higher in 1 (2%), by 300,000 times, and over ten times lower in 2.", "DFT refines only the potential's lowest saddle for a stage, unless that fails. "], "molecules": {"NbBr5": {"spin": "singlet", "reacting_bonds": ["Nb–Br 2.45 Å, order 1.16"], "charges_e": ["Nb +0.61"], "dipole_D": 0.01, "symmetry_number": 6}, "SiH2": {"spin": "singlet", "dipole_D": 0.27, "symmetry_number": 2}, "Nb(SiH2Br)Br4": {"spin": "singlet", "reacting_bonds": ["Nb–Si 2.55 Å, order 0.91", "Si–Br 2.25 Å, order 0.95"], "charges_e": ["Nb +0.49", "Si +0.16"], "dipole_D": 1.88, "symmetry_number": 1}}, "the_parted_bond_in_the_product": "Nb–Br 2.92 Å, order 0.40", "reaction_enthalpy_at_298_K_kJ_mol": {"ωB97M-V": -237.9, "PW6B95-D3(BJ)": -244.3, "PBE0-D3(BJ)": -249.4, "r²SCAN-D4": -237.0, "CCSD(T)": -234.0, "range": "15.4 kJ/mol, 6% of their mean size", "signs": "agree"}, "of_which_zero_point_kJ_mol": 17.6, "reaction_entropy_at_298_K_J_mol_K": -158.9, "ωB97M-V_reaction_free_energy_at_1_bar_kJ_mol": {"100 °C": -178.2, "200 °C": -161.8, "300 °C": -145.5, "400 °C": -129.3}, "paths": [{"whole_spin": "singlet", "tries": 64, "path": "The lowest found. A lower one may exist.", "stages": [{"no_barrier": "On the potential the free reactants can fall together into the product with no barrier. ωB97X-D3(BJ) single points at 24 places on that approach, from +6 to -288 kJ/mol over those molecules in their lowest spins, show none over 4 kJ/mol, though one between two of them wouldn't show, and that functional and basis tend to bind more than ωB97M-V does."}], "lowest_complexes_found": [{"what": "the reactants' complex", "enthalpy_over_the_free_reactants_at_298_K_kJ_mol": {"ωB97M-V": -120.3, "PW6B95-D3(BJ)": -135.6, "PBE0-D3(BJ)": -136.1, "r²SCAN-D4": -130.0, "range": "15.8 kJ/mol, 12% of their mean size", "signs": "agree"}, "entropy_at_298_K_J_mol_K": -150.9, "parting": ["Nb–Br 2.66 Å, order 0.66"], "forming": ["Nb–Si 3.18 Å, order 0.30", "Si–Br 2.41 Å, order 0.72"], "other_bonds_between_the_two": ["Nb–H 1.92 Å, order 0.44"], "charge_on_the_first_reactants_atoms_e": 0.09}]}], "rates": {"no_saddle": "The methods enter only by the reaction's free energy, so their agreement says nothing of the rate's error.", "°C": [100, 200, 300, 400], "log10_rate_constant_cm3_per_molecule_and_s": {"hard spheres": [-9.4, -9.3, -9.3, -9.3]}, "ωB97M-V_log10_chance_per_collision": [0.0, 0.0, 0.0, 0.0], "ωB97M-V_limited_at_300_°C_by": "the reactants' meeting, so this is only a ceiling, and the need to line up can make the real rate far lower"}, "doubts": ["A single product has to lose its energy in collisions, so at a reactor's low pressure the rate can be far lower, or the product may fall apart in another way."], "notes_on_the_results": {"doubts": ["In the product the parted bond is only 0.47 Å longer than it was, so some of it remains, as a bridge or as in a σ complex."]}, "run_times": ["search over shapes, conformers and spins, with the learned potential OrbMol-v2, 3 runs (3 to 9 atoms): 13 to 37 s each on 4 vCPUs (AMD EPYC, Intel Xeon).", "ωB97X-D3(BJ) relaxations and vibrations, and single points in four functionals, in PySCF (6 atoms): 955 s on 8 vCPUs (AMD EPYC).", "ωB97X-D3(BJ) relaxations and vibrations, and single points in four functionals, in PySCF (3 atoms): 13 s on 4 vCPUs (AMD EPYC).", "ωB97X-D3(BJ) relaxations and vibrations, and single points in four functionals, in PySCF (9 atoms): 1,508 s on 16 vCPUs (Intel Xeon).", "search for a reaction's path, with the learned potential OrbMol-v2 (9 atoms): 172 s on 16 vCPUs (AMD EPYC).", "ωB97X-D3(BJ) single points along a path, in PySCF (9 atoms): 574 s on 16 vCPUs (Intel Xeon).", "ωB97X-D3(BJ) relaxation of a complex, its vibrations, and single points in four functionals, in PySCF (9 atoms): 1,892 s on 16 vCPUs (AMD EPYC).", "CCSD(T) in a triple-zeta basis, and MP2 in that and a quadruple-zeta one, in PySCF, 2 runs (6 to 9 atoms): 1,318 to 4,599 s each on 32 vCPUs (AMD EPYC).", "CCSD(T) in a triple-zeta basis, and MP2 in that and a quadruple-zeta one, in PySCF (3 atoms): 7 s on 4 vCPUs (AMD EPYC)."]}